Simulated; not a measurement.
{"film": "amorphous In–Ga oxide (In:Ga = 2:1)", "defect": "an added N₂ molecule", "method": "Plane-wave PAW DFT in our DFT code, at the one k-point (¼, ¼, ¼) and at the film's own fixed lattice. r²SCAN found the structures, with the middle of a smooth cutoff at 330 eV in the searches and then at 540 eV. HSE06, DD-PBE0 and HISS are single points at those structures, at 510 eV. DD-PBE0 has 1/ε∞ = 0.259 of exact exchange, by the film's calculated ε∞, and HISS is a double range-separated hybrid. An even number of electrons was relaxed without spin, and then tested for a lower magnetic state in r²SCAN, but not in the hybrids. \"HSE06, relaxed\" is no single point, but has each structure converged again in HSE06. At each charge DFT relaxed starting structures about the site. Where a first round of those gave a form of the wanted sort, with an even number of electrons, a learned potential proposed more. The lowest form of that sort was taken, which needn't be the lowest in the cell. Where hops were searched, it then settled, step by step, into any lower minimum that it reaches with its charge kept, either over less than 0.2 eV or, if that minimum is no hop away, by a way no higher than its lowest hop. The film wasn't annealed about it. Only whole, neutral N₂ was searched. The first starts lay within about 3.5 Å of the chosen O, and were followed wherever they relaxed to. No dispersion correction was added, which would lower a molecule's energy in the film. Its turning and rattling are treated as harmonic vibrations, which is crude in a wide void. A hop moves the defect by over 1.5 Å, or changes which anions are bonded to each other. It keeps its charge all the way, and in r²SCAN has a barrier back of at least 0.15 eV. Ways on which the charge leaves for a band weren't aimed at, and don't count. A hop may only cross the void that it's in, and leaving that can take several times as much, so the lowest doesn't show how mobile it is. It starts beside its cell's widest void, so the barriers to leaving that are probably higher than those between narrower places. A hop's barrier is r²SCAN's highest saddle over the start, with no zero-point energy or correction for images. Where it has several, those within 0.1 eV of that one were tested too, and some lower ones, as where its prefactor is large. Its rate adds the waiting time over any of them that lengthens the wait by a quarter or more in some method. An untested one may still be the slowest. A rate is along that one way, and counts no time in any minimum but the start. A hop's end may fall further. A single hop may be undone, so these aren't the activation energies of diffusion. Rates are from harmonic transition-state theory with quantum modes and no thermal expansion, times Skodje and Truhlar's tunnelling factor for a parabolic barrier. A prefactor is one saddle's rate divided by exp(−barrier/kT), so it includes the zero-point energy, which the barrier leaves out. Every method's rate has r²SCAN's prefactor, in which any other mode within 15 cm⁻¹ of zero counts as 15. A hop is a site's lowest of its sort in r²SCAN, even where the defect would sooner ionise. A site has no value where none of that sort was converged, and may have none where its search suggests a lower one, so those that have one needn't be typical. Nor has it one in a method in which the hop is shallow, with a filled level at its start or a counted saddle over the conduction edge or within 0.3 eV of it. Of a site's hops that end with the same sort of bonds among anions, only the lowest counts, and none does where a lower way was left unjoined. Two sites that lead to one form and hop count once. Each quantity is over the sites that have it in all the methods shown, if there are at least four, and a method that lacks over a fifth of its sites isn't shown. Any groups are by the metals about the defect's anion at the start.", "film's_making": "The film is modelled by 8 cubic, periodic and stoichiometric cells of 180 atoms, with no surface and no hydrogen of their own. A learned potential cooled each from a melt, at 10 K/ps from 1,900 to 700 K, at no pressure. r²SCAN relaxed the cells to zero pressure, though a cube keeps a shear stress of about 1 GPa, and aged them: it put a vacancy (neutral, and +2) or a proton at each O, or a hydride beside each metal atom, relaxed, undid that and relaxed again, and kept any form that was over 0.04 eV lower with no O–O or metal–metal bond. A wider search can still find lower ones. A sputtered or ALD film isn't made so, and its structure may differ.", "known_errors": {"hops": "At 14 sites of seven such defects in two compositions, r²SCAN's search was repeated with about twice the starts and paths. Two, of F and Cl in an O's place, found lower starts and hadn't ended. Of the others' 14 lowest barriers, eight stayed within 0.05 eV, and six fell, by 3 to 23%, so a lower hop is often missed. Converged again in cells four times as large, in r²SCAN at the lower cutoff, 13 barriers moved by 0.06 eV (root mean square; 4% of their mean), and one of them by about 20%. Another, which moves 26 atoms, didn't converge there. At the same structures, 94 r²SCAN barriers, none of them O₂'s, differed in VASP by 0.05 eV (root mean square; 4% of their mean), and the oxide ion's by 9%. Against the RPA at the same structures, 131 barriers of F, Cl, N₂ and the oxide ion differed by 8% in r²SCAN, 4% in HSE06, 5% in DD-PBE0 and 14% in HISS (root mean squares, over their mean of 1.3 eV). These defects' prefactors weren't tested, and nor was the harmonic approximation."}, "lab_check": {"hops": "We know of no measured barrier or rate that is surely this defect's, so these values are unchecked."}, "density_g/cm³": 6.44, "sites": "8 in 8 cells, each an O that was chosen beside its cell's widest void", "sites_at_which_a_hop_was_found,_by_charge": {"0": 8}, "the barrier of the lowest hop found at charge 0 (N₂ moves to another place), in eV": {"sites": 7, "mean": {"r²SCAN": 2.08, "HSE06": 2.14, "DD-PBE0": 2.15, "HISS": 2.27, "HSE06, relaxed": 2.14}, "standard_deviation": {"r²SCAN": 0.6, "HSE06": 0.61, "DD-PBE0": 0.62, "HISS": 0.66, "HSE06, relaxed": 0.61}, "least": {"r²SCAN": 1.1, "HSE06": 1.23, "DD-PBE0": 1.23, "HISS": 1.39, "HSE06, relaxed": 1.22}, "most": {"r²SCAN": 2.79, "HSE06": 2.99, "DD-PBE0": 3.0, "HISS": 3.17, "HSE06, relaxed": 3.0}}, "log10 of the rate per second of the lowest hop found at charge 0 (N₂ moves to another place), at 100 °C": {"sites": 7, "mean": {"r²SCAN": -15.6, "HSE06": -16.4, "DD-PBE0": -16.5, "HISS": -18.1, "HSE06, relaxed": -16.3}, "standard_deviation": {"r²SCAN": 8.2, "HSE06": 8.4, "DD-PBE0": 8.4, "HISS": 9.0, "HSE06, relaxed": 8.4}}, "log10 of the rate per second of the lowest hop found at charge 0 (N₂ moves to another place), at 250 °C": {"sites": 7, "mean": {"r²SCAN": -7.6, "HSE06": -8.2, "DD-PBE0": -8.3, "HISS": -9.3, "HSE06, relaxed": -8.1}, "standard_deviation": {"r²SCAN": 5.9, "HSE06": 6.0, "DD-PBE0": 6.0, "HISS": 6.4, "HSE06, relaxed": 6.0}}, "log10 of the rate per second of the lowest hop found at charge 0 (N₂ moves to another place), at 400 °C": {"sites": 7, "mean": {"r²SCAN": -3.2, "HSE06": -3.6, "DD-PBE0": -3.7, "HISS": -4.5, "HSE06, relaxed": -3.5}, "standard_deviation": {"r²SCAN": 4.6, "HSE06": 4.7, "DD-PBE0": 4.7, "HISS": 5.0, "HSE06, relaxed": 4.7}}}